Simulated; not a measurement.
{"material": "Fm-3m CaF₂(111) on Pnma SnS(100)", "family": "junctions of semiconductors and insulators", "design": {"substrate": "SnS", "film": "CaF2", "fit": 1}, "method": "One abrupt interface between two stoichiometric slabs in vacuum, at 0 K, with the film strained to the substrate. Indices are on the axes of each space group's standard setting. Each crystal was relaxed beforehand in r²SCAN+rVV10 in VASP. The learned potential PET-MAD ranked its faces and endings, and with D3 chose the arrangement, and but for magnetic metals and some other magnets set the film's thinning and inner displacements and each slab's far face, which DFT holds as they are. r²SCAN+rVV10 in our DFT code (PAW, 480 eV, dipole correction) relaxed up to 6 Å on each side of the interface, and the same atoms of each slab alone, for up to three pairs of endings. The values are those of the pair with the highest work of separation less the cost of its two cuts, which is the potential's less what the bare slabs gain in DFT. Band edges are those of the unstrained bulk crystals in HSE06, plus any spin–orbit shift from r²SCAN in VASP, lined up by the atoms' potentials in each slab's middle, and followed to the interface along any field there.", "check_against_measurements": {"summary": "The valence offsets were compared with published measurements on 103 pairs, whatever face was measured, and the conduction offsets on 40, many of them derived from measured gaps. They were 0.91 and 0.93 eV off (root mean square). Half of the valence offsets were within 0.38 eV, but 19 missed by over 1 eV, and the worst by 3.9 eV. Sorted afterwards, those with a face that is said to be made neutral by a partly filled plane, or with a warning of a field, did no better than predicting no change, and those with a gap of over 6 eV were about 1.2 eV off. The work and the dipole are unchecked. About a fifth of the library was added after this comparison: most of its magnets, ordered alloys and semimetals, every crystal of over 24 atoms, and those with Pr, Nd or a noble gas.", "properties": {"valence offset": {"bar": "missed, with a mean error in a change of 0.92 eV, against a bar of 0.35 and 1.76 for predicting no change", "least_change_taken_as_resolved": "0.95 eV"}, "conduction offset": {"bar": "missed, with a mean error in a change of 0.70 eV, against a bar of 0.35 and 1.42 for predicting no change", "least_change_taken_as_resolved": "0.95 eV"}}}, "known_limit": "Our DFT code often warns that a k-mesh, which is shifted off Γ, lacks the crystal's symmetry. For 107 bulk crystals with that warning, the HSE06 gaps were within 0.1 eV of VASP's. Its effect on the slabs is untested.", "warnings": ["Nothing tests how far the two crystals would react in time, or whether this interface could be grown. Other faces, endings or oxygen contents can give very different values."], "substrate": {"formula": "SnS", "space_group": "Pnma", "lattice_lengths_A": [11.164, 3.962, 4.426], "face": "(100)", "cells_in_the_ending": 1, "outer_planes_before_relaxing": "Sn, S at 0.3 Å, S at 2.6 Å, Sn at 2.9 Å", "on_the_relaxed_bare_face": "each element's outermost atom lies at a depth of 0.0 Å for Sn and 0.4 Å for S", "hse06_gap_eV": 1.23, "r2scan_rvv10_gap_without_spin_orbit_coupling_eV": 1.05, "spin_orbit_coupling_included": true, "bare_ionisation_energy_eV": 4.73, "bare_electron_affinity_eV": 3.51}, "film": {"formula": "CaF2", "space_group": "Fm-3m", "lattice_lengths_A": [5.427, 5.427, 5.427], "face": "(111)", "cells_in_the_ending": 1, "outer_planes_before_relaxing": "F, Ca at 0.8 Å, F at 1.6 Å", "on_the_relaxed_bare_face": "each element's outermost atom lies at a depth of 0.0 Å for F and 0.8 Å for Ca", "note": "The lattice lengths are the unstrained crystal's, and the bare levels the strained film's.", "hse06_gap_eV": 9.49, "r2scan_rvv10_gap_without_spin_orbit_coupling_eV": 7.94, "spin_orbit_coupling_included": false, "bare_ionisation_energy_eV": 9.59, "bare_electron_affinity_eV": 0.1}, "fit": "4 cells of CaF₂(111) on 3 of SnS(100), with [10-1] along [010], in 52.6 Å² and 120 atoms; the film is strained by +3.2% and −0.1% in the plane and −1.4% along its normal", "values": {"valence_offset_eV": -4.95, "conduction_offset_eV": 3.31, "work_of_separation_J_per_m2": 0.26, "shortest_distance_across_A": 2.84, "interface_dipole_eV": -0.09, "alignment": "straddling (type I), with the lower conduction edge in SnS and the higher valence edge in SnS"}, "standard_errors": {}, "definitions": {"valence_offset_eV": "The film's valence edge less the substrate's.", "conduction_offset_eV": "The film's conduction edge less the substrate's.", "work_of_separation_J_per_m2": "The energy to part the interface into two relaxed slabs, with the film still strained.", "shortest_distance_across_A": "The shortest distance between an atom of the substrate and one of the film.", "interface_dipole_eV": "How far joining raises the film's levels against the substrate's, from where a common vacuum level puts them."}, "search": ["the learned potential PET-MAD, with D3's dispersion, relaxed 32 placings, and has a work of separation of 0.35 J/m² for this one", "SnS ends, before relaxing and in one cell of its face, in Sn, S at 0.3 Å, S at 2.6 Å, Sn at 2.9 Å", "CaF₂ ends, before relaxing and in one cell of its face, in F, Ca at 0.8 Å, F at 1.6 Å"], "other_endings": [], "bonding": "shortest distance across 2.84 Å (F–Sn, the film's atom first); contacts within 1.17 times their covalent radii and 0.7 Å of both atoms' shortest: Ca–Sn 1.9 per nm² at 3.55 Å", "structure": {"cell_A": [[3.962, 0.0, 0.0], [0.0, 13.278, 0.0], [0.0, 0.0, 53.76]], "symbols": "Sn S S Sn Sn S S Sn Sn S S Sn Sn S S Sn Sn S S Sn Sn S S Sn Sn S S Sn Sn S S Sn Sn S S Sn Sn S S Sn Sn S S Sn Sn S S Sn F Ca F F Ca F F Ca F F Ca F F Ca F F Ca F F Ca F F Ca F F Ca F F Ca F F Ca F F Ca F F Ca F F Ca F F Ca F F Ca F F Ca F F Ca F F Ca F F Ca F F Ca F F Ca F F Ca F F Ca F", "substrate_atoms": 48, "positions_from_the_learned_potential_A": [[2.97, 3.97, 7.18], [0.99, 2.23, 7.54], [2.96, 4.43, 9.74], [0.98, 1.74, 10.09], [2.97, 2.77, 12.79], [0.99, 0.07, 13.14], [2.97, 2.28, 15.38], [0.99, 0.56, 15.73], [2.97, 3.87, 18.37], [0.99, 2.14, 18.72], [2.97, 4.36, 20.96], [0.99, 1.66, 21.31], [2.98, 2.77, 23.89], [1.0, 13.25, 24.36], [2.98, 2.3, 26.45], [1.0, 0.58, 26.86], [2.97, 8.39, 7.18], [0.99, 6.66, 7.54], [2.96, 8.86, 9.74], [0.98, 6.16, 10.09], [2.97, 7.2, 12.79], [0.99, 4.5, 13.14], [2.97, 6.71, 15.38], [0.99, 4.98, 15.73], [2.97, 8.3, 18.37], [0.99, 6.57, 18.72], [2.97, 8.78, 20.96], [0.99, 6.08, 21.31], [2.98, 7.13, 24.1], [1.0, 4.48, 24.16], [2.98, 6.61, 26.64], [1.0, 4.82, 26.85], [2.97, 12.82, 7.18], [0.99, 11.09, 7.54], [2.96, 0.01, 9.74], [0.98, 10.59, 10.09], [2.97, 11.62, 12.79], [0.99, 8.92, 13.14], [2.97, 11.13, 15.38], [0.99, 9.41, 15.73], [2.97, 12.72, 18.37], [0.99, 11.0, 18.72], [2.97, 13.21, 20.96], [0.99, 10.51, 21.31], [2.98, 11.49, 24.1], [1.0, 8.87, 24.44], [2.98, 11.09, 26.67], [1.0, 9.34, 27.02], [0.99, 6.96, 46.58], [2.97, 8.08, 45.8], [0.99, 9.18, 45.03], [2.97, 8.11, 43.48], [0.99, 9.21, 42.72], [0.99, 7.0, 41.96], [0.99, 9.25, 40.39], [0.99, 7.03, 39.63], [2.97, 8.12, 38.87], [0.99, 7.04, 37.3], [2.97, 8.13, 36.54], [0.99, 9.23, 35.78], [2.97, 8.15, 34.18], [0.99, 9.26, 33.47], [0.99, 7.04, 32.65], [0.99, 9.3, 31.13], [0.99, 7.11, 30.36], [2.97, 8.23, 29.58], [2.97, 10.28, 46.58], [0.99, 11.4, 45.8], [2.97, 12.5, 45.03], [0.99, 11.43, 43.48], [2.97, 12.53, 42.72], [2.97, 10.32, 41.96], [2.97, 12.57, 40.39], [2.97, 10.35, 39.63], [0.99, 11.44, 38.87], [2.97, 10.36, 37.3], [0.99, 11.45, 36.54], [2.97, 12.55, 35.78], [0.99, 11.49, 34.19], [2.97, 12.58, 33.48], [2.97, 10.37, 32.68], [2.97, 12.61, 31.13], [2.97, 10.41, 30.4], [0.99, 11.47, 29.57], [0.99, 0.33, 46.58], [2.97, 1.44, 45.8], [0.99, 2.54, 45.03], [2.97, 1.47, 43.48], [0.99, 2.58, 42.72], [0.99, 0.36, 41.96], [0.99, 2.61, 40.39], [0.99, 0.39, 39.63], [2.97, 1.49, 38.87], [0.99, 0.4, 37.3], [2.97, 1.49, 36.54], [0.99, 2.59, 35.78], [2.97, 1.53, 34.19], [0.99, 2.62, 33.47], [0.99, 0.42, 32.67], [0.99, 2.69, 31.1], [0.99, 0.41, 30.4], [2.97, 1.53, 29.59], [2.97, 3.65, 46.58], [0.99, 4.76, 45.8], [2.97, 5.86, 45.03], [0.99, 4.79, 43.48], [2.97, 5.89, 42.72], [2.97, 3.68, 41.96], [2.97, 5.93, 40.39], [2.97, 3.71, 39.63], [0.99, 4.8, 38.87], [2.97, 3.72, 37.3], [0.99, 4.81, 36.54], [2.97, 5.91, 35.78], [0.99, 4.84, 34.18], [2.97, 5.94, 33.46], [2.97, 3.72, 32.66], [2.97, 5.96, 31.08], [2.97, 3.73, 30.38], [0.99, 4.9, 29.46]], "relaxed_positions_A": [[2.97, 3.97, 7.18], [0.99, 2.23, 7.54], [2.96, 4.43, 9.74], [0.98, 1.74, 10.09], [2.97, 2.77, 12.79], [0.99, 0.07, 13.14], [2.97, 2.28, 15.38], [0.99, 0.56, 15.73], [2.97, 3.87, 18.37], [0.99, 2.14, 18.72], [2.97, 4.36, 20.96], [0.99, 1.66, 21.31], [2.97, 2.76, 23.86], [0.99, 13.27, 24.35], [2.97, 2.27, 26.43], [0.99, 0.57, 26.85], [2.97, 8.39, 7.18], [0.99, 6.66, 7.54], [2.96, 8.86, 9.74], [0.98, 6.16, 10.09], [2.97, 7.2, 12.79], [0.99, 4.5, 13.14], [2.97, 6.71, 15.38], [0.99, 4.98, 15.73], [2.97, 8.3, 18.37], [0.99, 6.57, 18.72], [2.97, 8.78, 20.96], [0.99, 6.08, 21.31], [2.97, 7.16, 24.04], [0.99, 4.49, 24.18], [2.97, 6.61, 26.58], [0.99, 4.82, 26.78], [2.97, 12.82, 7.18], [0.99, 11.09, 7.54], [2.96, 0.01, 9.74], [0.98, 10.59, 10.09], [2.97, 11.62, 12.79], [0.99, 8.92, 13.14], [2.97, 11.13, 15.38], [0.99, 9.41, 15.73], [2.97, 12.72, 18.37], [0.99, 11.0, 18.72], [2.97, 13.21, 20.96], [0.99, 10.51, 21.31], [2.97, 11.52, 24.06], [0.99, 8.9, 24.41], [2.97, 11.09, 26.65], [0.99, 9.35, 26.98], [0.99, 6.99, 46.58], [2.97, 8.11, 45.8], [0.99, 9.2, 45.03], [2.97, 8.14, 43.49], [0.99, 9.24, 42.73], [0.99, 7.02, 41.96], [0.99, 9.28, 40.39], [0.99, 7.05, 39.63], [2.97, 8.15, 38.87], [0.99, 7.06, 37.3], [2.97, 8.16, 36.54], [0.99, 9.26, 35.79], [2.97, 8.19, 34.22], [0.99, 9.3, 33.46], [0.99, 7.08, 32.69], [0.99, 9.33, 31.17], [0.99, 7.14, 30.38], [2.97, 8.25, 29.66], [2.98, 10.31, 46.58], [0.99, 11.43, 45.8], [2.97, 12.52, 45.03], [0.99, 11.46, 43.49], [2.97, 12.56, 42.73], [2.97, 10.34, 41.96], [2.97, 12.6, 40.39], [2.97, 10.37, 39.63], [0.99, 11.47, 38.87], [2.97, 10.38, 37.3], [0.99, 11.48, 36.54], [2.97, 12.58, 35.79], [0.99, 11.51, 34.22], [2.97, 12.61, 33.47], [2.97, 10.4, 32.71], [2.97, 12.64, 31.16], [2.97, 10.44, 30.39], [0.99, 11.52, 29.64], [0.99, 0.35, 46.58], [2.97, 1.47, 45.8], [0.99, 2.57, 45.03], [2.97, 1.5, 43.49], [0.99, 2.6, 42.73], [0.99, 0.39, 41.96], [0.99, 2.64, 40.39], [0.99, 0.42, 39.63], [2.97, 1.51, 38.87], [0.99, 0.42, 37.3], [2.97, 1.52, 36.54], [0.99, 2.62, 35.79], [2.97, 1.55, 34.22], [0.99, 2.65, 33.46], [0.99, 0.44, 32.7], [0.99, 2.7, 31.14], [0.99, 0.45, 30.4], [2.97, 1.57, 29.65], [2.98, 3.67, 46.58], [0.99, 4.79, 45.8], [2.97, 5.89, 45.03], [0.99, 4.82, 43.49], [2.97, 5.92, 42.73], [2.97, 3.7, 41.96], [2.97, 5.96, 40.39], [2.97, 3.73, 39.63], [0.99, 4.83, 38.87], [2.97, 3.74, 37.3], [0.99, 4.84, 36.54], [2.97, 5.94, 35.79], [0.99, 4.87, 34.22], [2.97, 5.98, 33.45], [2.97, 3.75, 32.7], [2.97, 6.0, 31.14], [2.97, 3.77, 30.4], [0.99, 4.93, 29.62]], "largest_force_eV_per_A": 0.029}, "run_times": ["structure search with the learned potential PET-MAD and D3 (120 atoms): 194 s on 16 vCPUs (AMD EPYC).", "r²SCAN+rVV10 potentials and edges of a bulk crystal in our DFT code, 2 runs (3 to 8 atoms): 8 to 9 s each on 16 vCPUs (Intel Xeon).", "HSE06 band edges of a bulk crystal in our DFT code, 2 runs (3 to 8 atoms): 5 to 20 s each on 16 vCPUs (Intel Xeon).", "r²SCAN+rVV10 relaxation of a slab in our DFT code, 3 runs (48 to 120 atoms): 39 to 380 s each on 16 vCPUs (AMD EPYC).", "r²SCAN+rVV10 single point of a slab in our DFT code, 3 runs (48 to 120 atoms): 29 to 151 s each on 16 vCPUs (AMD EPYC)."]}